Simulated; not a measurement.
{"series": "Thermal ALD on Ni(111) from Ni(CO)4", "what_changes": "the co-reactant", "about": "These values are gathered from the members' own records, and the series may have further members that aren't given here. A pair of members is compared in the methods that have both. The methods disagree on it if two put it in opposite orders, each by more than any stated margin, and it's otherwise too close to tell if one is within that margin. Signs are counted likewise. A percentage is null where the mean size is within the margin. Agreement between methods doesn't show that they're right.", "quantities": [{"quantity": "the lowest temperature at which the film grows, limited or not, in K", "methods_and_checks": ["Our own mean-field simulations of thermal ALD on one face of the film, every 25 °C from 50 to 650 °C, with rate constants from plane-wave DFT: rev-vdW-DF2's structures and vibrations, and each functional's single points. Doses are 10 Pa of the precursor for 2 s and 100 Pa of each co-reactant for 10 s. optB88-vdW is close kin to rev-vdW-DF2, and RPBE has no dispersion, which can give a molecule a false barrier to landing. The model has only the film's own surface and buries free carbon only where a quantity says so, so it can miss the decomposition that ends a real window. It assumes that by-products never return, so that an uphill cycle can run, that a dose of Si or B limits itself, and that just one layer of a compound film can react in a cycle, and mixes freely. It also assumes that H and a co-reactant's own species don't crowd the precursor's, though in DFT's layers they do. Many windows rest on that, so a note gives rev-vdW-DF2's value with shared crowding where it differs. Each cycle has its own list of steps, whose choice can change a carbon-bearing precursor's growth hundreds of times, and decide whether there is any. A full layer can jam, since a step's products need their whole size in it, which can give a false lack of growth. Growth can be very sensitive to those sizes: making one residue 7% smaller cut one cycle's a hundredfold, and giving fragments that differ only in H their own sizes, in place of one, moved some onsets by over 200 K, in several functionals alike. Growth counts as the film's where it's near its composition, the precursor doesn't go on depositing with its residues, and no one foreign solid stays favoured, with over one atom a nm² of its foreign elements on the face, through all the doses (in unlimited growth, the precursor's) of the last cycle, or of most of the last ones where they swing. One usually is after some dose, so a real film may be impure. Growth doesn't count as self-limited where a longer dose of the precursor, or of a co-reactant with Al or Zn, was found to raise the deposit steeply, to several layers. All four functionals put every checked deposition from a halide, a carbonyl or RuO4 too far uphill, by about half of its enthalpy's mean size, so a lack of growth, or etching, may be false even where they agree. This model missed our pass mark against published processes (70% of each outcome right, and temperatures within 50 K, better than guessing their median and 75% in order). So did an earlier version, whose cases guided its changes. It ran at its own doses, on flat faces, and is fitted to no case, but wasn't built blind to any. Growth counted, self-limited or not, at any temperature that the paper tried, unless one foreign solid stayed favoured. The figures are rev-vdW-DF2's. Its new cases are too few for a pass. Of 6 processes that grew the metal, it grew it in 3, but all of those are just old cases with one more dose. In 6 that grew an oxide or a nitride, it grew no metal, but nothing else either. For 7 precursors, its temperatures of decomposition were a mean 219 K from the published ones (42% of the absolute temperature; +162 K with its sign), or 120 K (23%; +40 K) if their carbon can become graphite, against 85 K for guessing their median. Many of the published ones are only upper bounds, and one is disputed. On the old cases, which are no test of the changes, it grew the metal in 19 of the 24 that did (RPBE in 4, and rev-vdW-DF2 in 2 if every adsorbate crowds every other), and wrongly in 3 of the 11 that didn't. It was off by 78 K (16%; +58 K) in 18 lowest reported temperatures of growth, against 47 K for guessing, and by 267 K (50%; +255 K) in 8 of decomposition, or 126 K (24%; +37 K) with graphite, against 86 K. Temperatures outside 50 to 650 °C count as those ends, and without graphite 9 of the 15 precursors didn't decompose below 650 °C. Most of the processes that grew the metal burn the ligands of Ru, Rh or Ir, and none confirms the model's growth from a chloride, or of a silicide or an aluminide. The model also missed our pass mark on published processes for Co, Cu, Ni, Pt, W and four nitrides, with no silicide or aluminide among them. They were listed beforehand, but the model was then changed after runs on closely related cycles, and a few weren't calculated. In rev-vdW-DF2 it grew the metal in 13 of 15 that did (7 if every adsorbate crowds every other, and 4 in RPBE), though two of those were only a Cu precursor's own decomposition. The count stayed at 13 until more of nitrogen's steps were added, which made it 14, but that came after these results had been seen, so the gain is no test. It grew the metal in just 2 of 12 more that had been set aside as poorer tests. It grew a conducting nitride in 2 of 10 that did, and only from 450 °C. Of 28 that gave an oxide, another nitride or nothing, it wrongly grew the conductor in 11 (4 with that crowding), and nothing in 14. With O₂ or O₃ as the only co-reactant, all 12 processes of Co, Cu, Ni and W really gave oxides, but it gave the metal in 7. It was off by a mean 122 K (23% of the absolute temperature; +89 K with its sign) in 11 lowest reported temperatures of growth, most of all on the nitrides, against 79 K for guessing their median. In 11 temperatures of decomposition, many only bounds and none on Cu or Ni, it was off by 264 K (51%; +264 K), or 135 K (26%; +84 K) with graphite, against 66 K. Those figures count as 650 °C the 2 that didn't grow below that, and the 7 that didn't decompose (1 with graphite)."], "members": [{"member": "(CH3)2NNH2", "note": "None up to 923 K in rev-vdW-DF2, r²SCAN+rVV10 and optB88-vdW. Perhaps lower in RPBE. The cycles already deposit from 348 K in rev-vdW-DF2 (solid C), 348 K in r²SCAN+rVV10 (solid C) and 348 K in optB88-vdW (solid C), and only the favouring of that solid keeps this from counting. How much of it would form wasn't calculated. With no Hubbard U, rev-vdW-DF2 forms NiO from its elements with a static energy of -1.50 eV, 40% less in size than r²SCAN+rVV10's -2.51, so it may miss an oxide. The precursor's carbon has no sink in the model's main runs, so any that stays shuts the face, and limits the growth by assumption. A lack of deposition by the precursor alone, or a window's upper end, is therefore no sign that it's stable. In the other limit, if its carbon can also become graphite with no barrier, which may be too easy, the precursor alone first goes on depositing at 75 °C in rev-vdW-DF2. Only bare C atoms and chains become graphite, so any other fragments can jam the face, and delay that by over 100 K. Near or below the simulated amounts of N*, DFT's layers rebuild the face or react, so their saturation is unsure, and a real face may go on reacting.", "RPBE": 323.0}, {"member": "(CH3)3CNH2", "note": "None up to 923 K in rev-vdW-DF2, r²SCAN+rVV10 and optB88-vdW. Perhaps lower in RPBE. With shared crowding, 348 K. The cycles already deposit from 348 K in rev-vdW-DF2 (solid C), 348 K in r²SCAN+rVV10 (solid C) and 348 K in optB88-vdW (solid C), and only the favouring of that solid keeps this from counting. How much of it would form wasn't calculated. With no Hubbard U, rev-vdW-DF2 forms NiO from its elements with a static energy of -1.50 eV, 40% less in size than r²SCAN+rVV10's -2.51, so it may miss an oxide. The precursor's carbon has no sink in the model's main runs, so any that stays shuts the face, and limits the growth by assumption. A lack of deposition by the precursor alone, or a window's upper end, is therefore no sign that it's stable. In the other limit, if its carbon can also become graphite with no barrier, which may be too easy, the precursor alone first goes on depositing at 75 °C in rev-vdW-DF2. Only bare C atoms and chains become graphite, so any other fragments can jam the face, and delay that by over 100 K.", "RPBE": 323.0}, {"member": "CH3CH(CH3)OH", "note": "None up to 923 K in r²SCAN+rVV10. Perhaps lower in RPBE. The cycles already deposit from 348 K in r²SCAN+rVV10 (solid C), and only the favouring of that solid keeps this from counting. How much of it would form wasn't calculated. With no Hubbard U, rev-vdW-DF2 forms NiO from its elements with a static energy of -1.50 eV, 40% less in size than r²SCAN+rVV10's -2.51, so it may miss an oxide. The precursor's carbon has no sink in the model's main runs, so any that stays shuts the face, and limits the growth by assumption. A lack of deposition by the precursor alone, or a window's upper end, is therefore no sign that it's stable. In the other limit, if its carbon can also become graphite with no barrier, which may be too easy, the precursor alone first goes on depositing at 75 °C in rev-vdW-DF2. Only bare C atoms and chains become graphite, so any other fragments can jam the face, and delay that by over 100 K.", "rev-vdW-DF2": 348.0, "optB88-vdW": 348.0, "RPBE": 323.0}, {"member": "CH3CH2I and then H2", "note": "With shared crowding, 498 K. The cycles already deposit from 348 K in rev-vdW-DF2 (solid C), 348 K in r²SCAN+rVV10 (solid C), 348 K in optB88-vdW (solid C) and 323 K in RPBE (solid C), and only the favouring of that solid keeps this from counting. How much of it would form wasn't calculated. With no Hubbard U, rev-vdW-DF2 forms NiO from its elements with a static energy of -1.50 eV, 40% less in size than r²SCAN+rVV10's -2.51, so it may miss an oxide. The precursor's carbon has no sink in the model's main runs, so any that stays shuts the face, and limits the growth by assumption. A lack of deposition by the precursor alone, or a window's upper end, is therefore no sign that it's stable. In the other limit, if its carbon can also become graphite with no barrier, which may be too easy, the precursor alone first goes on depositing at 75 °C in rev-vdW-DF2. Only bare C atoms and chains become graphite, so any other fragments can jam the face, and delay that by over 100 K.", "rev-vdW-DF2": 473.0, "r²SCAN+rVV10": 473.0, "optB88-vdW": 473.0, "RPBE": 498.0}, {"member": "CH3CH2OH", "note": "None up to 923 K in rev-vdW-DF2, r²SCAN+rVV10 and optB88-vdW. Perhaps lower in RPBE. With shared crowding, 348 K. The cycles already deposit from 348 K in rev-vdW-DF2 (solid C), 348 K in r²SCAN+rVV10 (solid C) and 348 K in optB88-vdW (solid C), and only the favouring of that solid keeps this from counting. How much of it would form wasn't calculated. With no Hubbard U, rev-vdW-DF2 forms NiO from its elements with a static energy of -1.50 eV, 40% less in size than r²SCAN+rVV10's -2.51, so it may miss an oxide. The precursor's carbon has no sink in the model's main runs, so any that stays shuts the face, and limits the growth by assumption. A lack of deposition by the precursor alone, or a window's upper end, is therefore no sign that it's stable. In the other limit, if its carbon can also become graphite with no barrier, which may be too easy, the precursor alone first goes on depositing at 75 °C in rev-vdW-DF2. Only bare C atoms and chains become graphite, so any other fragments can jam the face, and delay that by over 100 K.", "RPBE": 323.0}, {"member": "CH3OH", "note": "None up to 923 K in rev-vdW-DF2, r²SCAN+rVV10 and optB88-vdW. Perhaps lower in RPBE. With shared crowding, 348 K. The cycles already deposit from 348 K in rev-vdW-DF2 (solid C), 348 K in r²SCAN+rVV10 (solid C) and 348 K in optB88-vdW (solid C), and only the favouring of that solid keeps this from counting. How much of it would form wasn't calculated. With no Hubbard U, rev-vdW-DF2 forms NiO from its elements with a static energy of -1.50 eV, 40% less in size than r²SCAN+rVV10's -2.51, so it may miss an oxide. The precursor's carbon has no sink in the model's main runs, so any that stays shuts the face, and limits the growth by assumption. A lack of deposition by the precursor alone, or a window's upper end, is therefore no sign that it's stable. In the other limit, if its carbon can also become graphite with no barrier, which may be too easy, the precursor alone first goes on depositing at 75 °C in rev-vdW-DF2. Only bare C atoms and chains become graphite, so any other fragments can jam the face, and delay that by over 100 K.", "RPBE": 323.0}, {"member": "H2", "note": "Perhaps lower in RPBE. The cycles already deposit from 348 K in r²SCAN+rVV10 (solid C), and only the favouring of that solid keeps this from counting. How much of it would form wasn't calculated. With no Hubbard U, rev-vdW-DF2 forms NiO from its elements with a static energy of -1.50 eV, 40% less in size than r²SCAN+rVV10's -2.51, so it may miss an oxide. The precursor's carbon has no sink in the model's main runs, so any that stays shuts the face, and limits the growth by assumption. A lack of deposition by the precursor alone, or a window's upper end, is therefore no sign that it's stable. In the other limit, if its carbon can also become graphite with no barrier, which may be too easy, the precursor alone first goes on depositing at 75 °C in rev-vdW-DF2. Only bare C atoms and chains become graphite, so any other fragments can jam the face, and delay that by over 100 K.", "rev-vdW-DF2": 348.0, "r²SCAN+rVV10": 448.0, "optB88-vdW": 348.0, "RPBE": 323.0}, {"member": "H2O", "note": "Perhaps lower in RPBE. The cycles already deposit from 348 K in r²SCAN+rVV10 (solid NiO), and only the favouring of that solid keeps this from counting. How much of it would form wasn't calculated. With no Hubbard U, rev-vdW-DF2 forms NiO from its elements with a static energy of -1.50 eV, 40% less in size than r²SCAN+rVV10's -2.51, so it may miss an oxide. The precursor's carbon has no sink in the model's main runs, so any that stays shuts the face, and limits the growth by assumption. A lack of deposition by the precursor alone, or a window's upper end, is therefore no sign that it's stable. In the other limit, if its carbon can also become graphite with no barrier, which may be too easy, the precursor alone first goes on depositing at 75 °C in rev-vdW-DF2. Only bare C atoms and chains become graphite, so any other fragments can jam the face, and delay that by over 100 K.", "rev-vdW-DF2": 348.0, "r²SCAN+rVV10": 423.0, "optB88-vdW": 348.0, "RPBE": 323.0}, {"member": "H2O2", "note": "Perhaps lower in optB88-vdW and RPBE. The cycles already deposit from 323 K in r²SCAN+rVV10 (solid NiO), and only the favouring of that solid keeps this from counting. How much of it would form wasn't calculated. With no Hubbard U, rev-vdW-DF2 forms NiO from its elements with a static energy of -1.50 eV, 40% less in size than r²SCAN+rVV10's -2.51, so it may miss an oxide. The precursor's carbon has no sink in the model's main runs, so any that stays shuts the face, and limits the growth by assumption. A lack of deposition by the precursor alone, or a window's upper end, is therefore no sign that it's stable. In the other limit, if its carbon can also become graphite with no barrier, which may be too easy, the precursor alone first goes on depositing at 75 °C in rev-vdW-DF2. Only bare C atoms and chains become graphite, so any other fragments can jam the face, and delay that by over 100 K.", "rev-vdW-DF2": 348.0, "r²SCAN+rVV10": 373.0, "optB88-vdW": 323.0, "RPBE": 323.0}, {"member": "HCHO", "note": "None up to 923 K in rev-vdW-DF2, r²SCAN+rVV10 and optB88-vdW. The cycles already deposit from 348 K in rev-vdW-DF2 (solid C), 348 K in r²SCAN+rVV10 (solid C), 348 K in optB88-vdW (solid C) and 323 K in RPBE (solid C), and only the favouring of that solid keeps this from counting. How much of it would form wasn't calculated. With no Hubbard U, rev-vdW-DF2 forms NiO from its elements with a static energy of -1.50 eV, 40% less in size than r²SCAN+rVV10's -2.51, so it may miss an oxide. The precursor's carbon has no sink in the model's main runs, so any that stays shuts the face, and limits the growth by assumption. A lack of deposition by the precursor alone, or a window's upper end, is therefore no sign that it's stable. In the other limit, if its carbon can also become graphite with no barrier, which may be too easy, the precursor alone first goes on depositing at 75 °C in rev-vdW-DF2. Only bare C atoms and chains become graphite, so any other fragments can jam the face, and delay that by over 100 K.", "RPBE": 698.0}, {"member": "HCOOH", "note": "None up to 923 K in r²SCAN+rVV10. Perhaps lower in RPBE. The cycles already deposit from 348 K in r²SCAN+rVV10 (solid C), and only the favouring of that solid keeps this from counting. How much of it would form wasn't calculated. With no Hubbard U, rev-vdW-DF2 forms NiO from its elements with a static energy of -1.50 eV, 40% less in size than r²SCAN+rVV10's -2.51, so it may miss an oxide. The precursor's carbon has no sink in the model's main runs, so any that stays shuts the face, and limits the growth by assumption. A lack of deposition by the precursor alone, or a window's upper end, is therefore no sign that it's stable. In the other limit, if its carbon can also become graphite with no barrier, which may be too easy, the precursor alone first goes on depositing at 75 °C in rev-vdW-DF2. Only bare C atoms and chains become graphite, so any other fragments can jam the face, and delay that by over 100 K.", "rev-vdW-DF2": 348.0, "optB88-vdW": 348.0, "RPBE": 323.0}, {"member": "HI and then H2", "note": "Perhaps lower in RPBE. With shared crowding, 323 K. The cycles already deposit from 348 K in r²SCAN+rVV10 (solid C), and only the favouring of that solid keeps this from counting. How much of it would form wasn't calculated. At 75 °C rev-vdW-DF2 favours solid NiI2 after HI, by 0.05 eV an atom. The model keeps such atoms on top, for another dose to remove, so a real film may be less pure, or that solid. With no Hubbard U, rev-vdW-DF2 forms NiO from its elements with a static energy of -1.50 eV, 40% less in size than r²SCAN+rVV10's -2.51, so it may miss an oxide. The precursor's carbon has no sink in the model's main runs, so any that stays shuts the face, and limits the growth by assumption. A lack of deposition by the precursor alone, or a window's upper end, is therefore no sign that it's stable. In the other limit, if its carbon can also become graphite with no barrier, which may be too easy, the precursor alone first goes on depositing at 75 °C in rev-vdW-DF2. Only bare C atoms and chains become graphite, so any other fragments can jam the face, and delay that by over 100 K.", "rev-vdW-DF2": 348.0, "r²SCAN+rVV10": 448.0, "optB88-vdW": 348.0, "RPBE": 323.0}, {"member": "N2H4", "note": "Perhaps lower in RPBE. With shared crowding, 523 K. The cycles already deposit from 348 K in rev-vdW-DF2 (solid Ni3N), 348 K in r²SCAN+rVV10 (solid Ni3N) and 348 K in optB88-vdW (solid Ni3N), and only the favouring of that solid keeps this from counting. How much of it would form wasn't calculated. With no Hubbard U, rev-vdW-DF2 forms NiO from its elements with a static energy of -1.50 eV, 40% less in size than r²SCAN+rVV10's -2.51, so it may miss an oxide. The precursor's carbon has no sink in the model's main runs, so any that stays shuts the face, and limits the growth by assumption. A lack of deposition by the precursor alone, or a window's upper end, is therefore no sign that it's stable. In the other limit, if its carbon can also become graphite with no barrier, which may be too easy, the precursor alone first goes on depositing at 75 °C in rev-vdW-DF2. Only bare C atoms and chains become graphite, so any other fragments can jam the face, and delay that by over 100 K. Near or below the simulated amounts of N*, DFT's layers rebuild the face or react, so their saturation is unsure, and a real face may go on reacting.", "rev-vdW-DF2": 573.0, "r²SCAN+rVV10": 523.0, "optB88-vdW": 598.0, "RPBE": 323.0}, {"member": "N2O", "note": "Perhaps lower in RPBE. The cycles already deposit from 323 K in r²SCAN+rVV10 (solid NiO), and only the favouring of that solid keeps this from counting. How much of it would form wasn't calculated. With no Hubbard U, rev-vdW-DF2 forms NiO from its elements with a static energy of -1.50 eV, 40% less in size than r²SCAN+rVV10's -2.51, so it may miss an oxide. The precursor's carbon has no sink in the model's main runs, so any that stays shuts the face, and limits the growth by assumption. A lack of deposition by the precursor alone, or a window's upper end, is therefore no sign that it's stable. In the other limit, if its carbon can also become graphite with no barrier, which may be too easy, the precursor alone first goes on depositing at 75 °C in rev-vdW-DF2. Only bare C atoms and chains become graphite, so any other fragments can jam the face, and delay that by over 100 K.", "rev-vdW-DF2": 348.0, "r²SCAN+rVV10": 373.0, "optB88-vdW": 348.0, "RPBE": 323.0}, {"member": "NH3", "note": "Perhaps lower in RPBE. The cycles already deposit from 348 K in r²SCAN+rVV10 (solid Ni3N), and only the favouring of that solid keeps this from counting. How much of it would form wasn't calculated. With no Hubbard U, rev-vdW-DF2 forms NiO from its elements with a static energy of -1.50 eV, 40% less in size than r²SCAN+rVV10's -2.51, so it may miss an oxide. The precursor's carbon has no sink in the model's main runs, so any that stays shuts the face, and limits the growth by assumption. A lack of deposition by the precursor alone, or a window's upper end, is therefore no sign that it's stable. In the other limit, if its carbon can also become graphite with no barrier, which may be too easy, the precursor alone first goes on depositing at 75 °C in rev-vdW-DF2. Only bare C atoms and chains become graphite, so any other fragments can jam the face, and delay that by over 100 K. Near or below the simulated amounts of N*, DFT's layers rebuild the face or react, so their saturation is unsure, and a real face may go on reacting.", "rev-vdW-DF2": 348.0, "r²SCAN+rVV10": 523.0, "optB88-vdW": 348.0, "RPBE": 323.0}, {"member": "NH3 and then H2", "note": "Perhaps lower in RPBE. The cycles already deposit from 348 K in r²SCAN+rVV10 (solid C), and only the favouring of that solid keeps this from counting. How much of it would form wasn't calculated. With no Hubbard U, rev-vdW-DF2 forms NiO from its elements with a static energy of -1.50 eV, 40% less in size than r²SCAN+rVV10's -2.51, so it may miss an oxide. The precursor's carbon has no sink in the model's main runs, so any that stays shuts the face, and limits the growth by assumption. A lack of deposition by the precursor alone, or a window's upper end, is therefore no sign that it's stable. In the other limit, if its carbon can also become graphite with no barrier, which may be too easy, the precursor alone first goes on depositing at 75 °C in rev-vdW-DF2. Only bare C atoms and chains become graphite, so any other fragments can jam the face, and delay that by over 100 K.", "rev-vdW-DF2": 348.0, "r²SCAN+rVV10": 448.0, "optB88-vdW": 348.0, "RPBE": 323.0}, {"member": "O2", "note": "Perhaps lower in rev-vdW-DF2, optB88-vdW and RPBE. With shared crowding, 523 K. The cycles already deposit from 323 K in r²SCAN+rVV10 (solid NiO), and only the favouring of that solid keeps this from counting. How much of it would form wasn't calculated. At 75 °C rev-vdW-DF2 favours solid NiO after O2, by 0.54 eV an atom. The model keeps such atoms on top, for another dose to remove, so a real film may be less pure, or that solid. With O2 or O3 alone, all 12 checked published processes of Co, Cu, Ni and W gave oxides, which can't grow in these cycles, so the growth of metallic Ni is probably false. With no Hubbard U, rev-vdW-DF2 forms NiO from its elements with a static energy of -1.50 eV, 40% less in size than r²SCAN+rVV10's -2.51, so it may miss an oxide. The precursor's carbon has no sink in the model's main runs, so any that stays shuts the face, and limits the growth by assumption. A lack of deposition by the precursor alone, or a window's upper end, is therefore no sign that it's stable. In the other limit, if its carbon can also become graphite with no barrier, which may be too easy, the precursor alone first goes on depositing at 75 °C in rev-vdW-DF2. Only bare C atoms and chains become graphite, so any other fragments can jam the face, and delay that by over 100 K. NiO leaves as fast as its vapour pressure in the model allows at 550 to 650 °C in RPBE. That rate is an upper bound, and the pressure can be several powers of ten off, so any etching, onset or end of growth there is unsure. Near or below the simulated amounts of O*, DFT's layers rebuild the face or react, so their saturation is unsure, and a real face may go on reacting.", "rev-vdW-DF2": 323.0, "r²SCAN+rVV10": 373.0, "optB88-vdW": 323.0, "RPBE": 323.0}, {"member": "O2 and then CH3OH", "note": "None up to 923 K in r²SCAN+rVV10. Perhaps lower in rev-vdW-DF2, optB88-vdW and RPBE. With shared crowding, 498 K. The cycles already deposit from 323 K in r²SCAN+rVV10 (solid NiO), and only the favouring of that solid keeps this from counting. How much of it would form wasn't calculated. At 75 °C rev-vdW-DF2 favours solid C after Ni(CO)4, by 0.66 eV an atom; and NiO after O2, by 0.54 eV an atom; and C after CH3OH, by 0.03 eV an atom. The model keeps such atoms on top, for another dose to remove, so a real film may be less pure, or that solid. With no Hubbard U, rev-vdW-DF2 forms NiO from its elements with a static energy of -1.50 eV, 40% less in size than r²SCAN+rVV10's -2.51, so it may miss an oxide. The precursor's carbon has no sink in the model's main runs, so any that stays shuts the face, and limits the growth by assumption. A lack of deposition by the precursor alone, or a window's upper end, is therefore no sign that it's stable. In the other limit, if its carbon can also become graphite with no barrier, which may be too easy, the precursor alone first goes on depositing at 75 °C in rev-vdW-DF2. Only bare C atoms and chains become graphite, so any other fragments can jam the face, and delay that by over 100 K. NiO leaves as fast as its vapour pressure in the model allows at 550 to 650 °C in RPBE. That rate is an upper bound, and the pressure can be several powers of ten off, so any etching, onset or end of growth there is unsure. Near or below the simulated amounts of O*, DFT's layers rebuild the face or react, so their saturation is unsure, and a real face may go on reacting.", "rev-vdW-DF2": 323.0, "optB88-vdW": 323.0, "RPBE": 323.0}, {"member": "O2 and then H2", "note": "Perhaps lower in rev-vdW-DF2, optB88-vdW and RPBE. With shared crowding, 398 K. The cycles already deposit from 323 K in r²SCAN+rVV10 (solid NiO), and only the favouring of that solid keeps this from counting. How much of it would form wasn't calculated. At 75 °C rev-vdW-DF2 favours solid NiO after O2, by 0.54 eV an atom. The model keeps such atoms on top, for another dose to remove, so a real film may be less pure, or that solid. With no Hubbard U, rev-vdW-DF2 forms NiO from its elements with a static energy of -1.50 eV, 40% less in size than r²SCAN+rVV10's -2.51, so it may miss an oxide. The precursor's carbon has no sink in the model's main runs, so any that stays shuts the face, and limits the growth by assumption. A lack of deposition by the precursor alone, or a window's upper end, is therefore no sign that it's stable. In the other limit, if its carbon can also become graphite with no barrier, which may be too easy, the precursor alone first goes on depositing at 75 °C in rev-vdW-DF2. Only bare C atoms and chains become graphite, so any other fragments can jam the face, and delay that by over 100 K. NiO leaves as fast as its vapour pressure in the model allows at 550 to 650 °C in RPBE. That rate is an upper bound, and the pressure can be several powers of ten off, so any etching, onset or end of growth there is unsure. Near or below the simulated amounts of O*, DFT's layers rebuild the face or react, so their saturation is unsure, and a real face may go on reacting.", "rev-vdW-DF2": 323.0, "r²SCAN+rVV10": 373.0, "optB88-vdW": 323.0, "RPBE": 323.0}, {"member": "O2 and then NH3", "note": "Perhaps lower in rev-vdW-DF2, optB88-vdW and RPBE. With shared crowding, 498 K. The cycles already deposit from 323 K in r²SCAN+rVV10 (solid NiO), and only the favouring of that solid keeps this from counting. How much of it would form wasn't calculated. At 75 °C rev-vdW-DF2 favours solid NiO after O2, by 0.54 eV an atom; and NiO after NH3, by 0.37 eV an atom. The model keeps such atoms on top, for another dose to remove, so a real film may be less pure, or that solid. With no Hubbard U, rev-vdW-DF2 forms NiO from its elements with a static energy of -1.50 eV, 40% less in size than r²SCAN+rVV10's -2.51, so it may miss an oxide. The precursor's carbon has no sink in the model's main runs, so any that stays shuts the face, and limits the growth by assumption. A lack of deposition by the precursor alone, or a window's upper end, is therefore no sign that it's stable. In the other limit, if its carbon can also become graphite with no barrier, which may be too easy, the precursor alone first goes on depositing at 75 °C in rev-vdW-DF2. Only bare C atoms and chains become graphite, so any other fragments can jam the face, and delay that by over 100 K. NiO leaves as fast as its vapour pressure in the model allows at 550 to 650 °C in RPBE. That rate is an upper bound, and the pressure can be several powers of ten off, so any etching, onset or end of growth there is unsure. Near or below the simulated amounts of O*, DFT's layers rebuild the face or react, so their saturation is unsure, and a real face may go on reacting.", "rev-vdW-DF2": 323.0, "r²SCAN+rVV10": 373.0, "optB88-vdW": 323.0, "RPBE": 323.0}, {"member": "O3", "note": "Perhaps lower in rev-vdW-DF2, optB88-vdW and RPBE. With shared crowding, 523 K. The cycles already deposit from 323 K in r²SCAN+rVV10 (solid NiO), and only the favouring of that solid keeps this from counting. How much of it would form wasn't calculated. At 75 °C rev-vdW-DF2 favours solid NiO after O3, by 0.57 eV an atom. The model keeps such atoms on top, for another dose to remove, so a real film may be less pure, or that solid. With O2 or O3 alone, all 12 checked published processes of Co, Cu, Ni and W gave oxides, which can't grow in these cycles, so the growth of metallic Ni is probably false. With no Hubbard U, rev-vdW-DF2 forms NiO from its elements with a static energy of -1.50 eV, 40% less in size than r²SCAN+rVV10's -2.51, so it may miss an oxide. The precursor's carbon has no sink in the model's main runs, so any that stays shuts the face, and limits the growth by assumption. A lack of deposition by the precursor alone, or a window's upper end, is therefore no sign that it's stable. In the other limit, if its carbon can also become graphite with no barrier, which may be too easy, the precursor alone first goes on depositing at 75 °C in rev-vdW-DF2. Only bare C atoms and chains become graphite, so any other fragments can jam the face, and delay that by over 100 K. NiO leaves as fast as its vapour pressure in the model allows at 550 to 650 °C in RPBE. That rate is an upper bound, and the pressure can be several powers of ten off, so any etching, onset or end of growth there is unsure. Near or below the simulated amounts of O*, DFT's layers rebuild the face or react, so their saturation is unsure, and a real face may go on reacting.", "rev-vdW-DF2": 323.0, "r²SCAN+rVV10": 373.0, "optB88-vdW": 323.0, "RPBE": 323.0}, {"member": "O3 and then H2", "note": "Perhaps lower in rev-vdW-DF2, optB88-vdW and RPBE. With shared crowding, 398 K. The cycles already deposit from 323 K in r²SCAN+rVV10 (solid NiO), and only the favouring of that solid keeps this from counting. How much of it would form wasn't calculated. At 75 °C rev-vdW-DF2 favours solid NiO after O3, by 0.57 eV an atom. The model keeps such atoms on top, for another dose to remove, so a real film may be less pure, or that solid. With no Hubbard U, rev-vdW-DF2 forms NiO from its elements with a static energy of -1.50 eV, 40% less in size than r²SCAN+rVV10's -2.51, so it may miss an oxide. The precursor's carbon has no sink in the model's main runs, so any that stays shuts the face, and limits the growth by assumption. A lack of deposition by the precursor alone, or a window's upper end, is therefore no sign that it's stable. In the other limit, if its carbon can also become graphite with no barrier, which may be too easy, the precursor alone first goes on depositing at 75 °C in rev-vdW-DF2. Only bare C atoms and chains become graphite, so any other fragments can jam the face, and delay that by over 100 K. NiO leaves as fast as its vapour pressure in the model allows at 550 to 650 °C in RPBE. That rate is an upper bound, and the pressure can be several powers of ten off, so any etching, onset or end of growth there is unsure. Near or below the simulated amounts of O*, DFT's layers rebuild the face or react, so their saturation is unsure, and a real face may go on reacting.", "rev-vdW-DF2": 323.0, "r²SCAN+rVV10": 373.0, "optB88-vdW": 323.0, "RPBE": 323.0}, {"member": "chd", "note": "None up to 923 K in r²SCAN+rVV10. Perhaps lower in RPBE. The cycles already deposit from 348 K in r²SCAN+rVV10 (solid C), and only the favouring of that solid keeps this from counting. How much of it would form wasn't calculated. With no Hubbard U, rev-vdW-DF2 forms NiO from its elements with a static energy of -1.50 eV, 40% less in size than r²SCAN+rVV10's -2.51, so it may miss an oxide. The precursor's carbon has no sink in the model's main runs, so any that stays shuts the face, and limits the growth by assumption. A lack of deposition by the precursor alone, or a window's upper end, is therefore no sign that it's stable. In the other limit, if its carbon can also become graphite with no barrier, which may be too easy, the precursor alone first goes on depositing at 75 °C in rev-vdW-DF2. Only bare C atoms and chains become graphite, so any other fragments can jam the face, and delay that by over 100 K.", "rev-vdW-DF2": 348.0, "optB88-vdW": 348.0, "RPBE": 323.0}], "agreement": {"all methods but RPBE": {"on_each_member's_sign": {"agree": 18, "disagree": 0}, "on_each_pair's_order": {"agree": 28, "disagree": 1, "too_close_to_tell": 124}}, "all methods": {"on_each_member's_sign": {"agree": 18, "disagree": 0}, "on_each_pair's_order": {"agree": 12, "disagree": 2, "too_close_to_tell": 139}}, "optB88-vdW against rev-vdW-DF2": {"on_each_member's_sign": {"agree": 18, "disagree": 0}, "on_each_pair's_order": {"agree": 33, "disagree": 0, "too_close_to_tell": 120}, "mean_difference": 0.0, "mean_absolute_difference_as_percent_of_the_mean_size": 0.8, "mean_absolute_difference_in_changes_between_members_as_percent_of_their_mean_size": 11.3}, "r²SCAN+rVV10 against rev-vdW-DF2": {"on_each_member's_sign": {"agree": 14, "disagree": 0}, "on_each_pair's_order": {"agree": 20, "disagree": 1, "too_close_to_tell": 70}, "mean_difference": 57.1, "mean_absolute_difference_as_percent_of_the_mean_size": 17.7, "mean_absolute_difference_in_changes_between_members_as_percent_of_their_mean_size": 98.6}, "RPBE against rev-vdW-DF2": {"on_each_member's_sign": {"agree": 18, "disagree": 0}, "on_each_pair's_order": {"agree": 16, "disagree": 1, "too_close_to_tell": 136}, "mean_difference": -26.4, "mean_absolute_difference_as_percent_of_the_mean_size": 8.1, "mean_absolute_difference_in_changes_between_members_as_percent_of_their_mean_size": 82.3}}}, {"quantity": "the width of the film's window of self-limited growth up to 400 °C, in K (25 for each temperature in it)", "methods_and_checks": ["Our own mean-field simulations of thermal ALD on one face of the film, every 25 °C from 50 to 650 °C, with rate constants from plane-wave DFT: rev-vdW-DF2's structures and vibrations, and each functional's single points. Doses are 10 Pa of the precursor for 2 s and 100 Pa of each co-reactant for 10 s. optB88-vdW is close kin to rev-vdW-DF2, and RPBE has no dispersion, which can give a molecule a false barrier to landing. The model has only the film's own surface and buries free carbon only where a quantity says so, so it can miss the decomposition that ends a real window. It assumes that by-products never return, so that an uphill cycle can run, that a dose of Si or B limits itself, and that just one layer of a compound film can react in a cycle, and mixes freely. It also assumes that H and a co-reactant's own species don't crowd the precursor's, though in DFT's layers they do. Many windows rest on that, so a note gives rev-vdW-DF2's value with shared crowding where it differs. Each cycle has its own list of steps, whose choice can change a carbon-bearing precursor's growth hundreds of times, and decide whether there is any. A full layer can jam, since a step's products need their whole size in it, which can give a false lack of growth. Growth can be very sensitive to those sizes: making one residue 7% smaller cut one cycle's a hundredfold, and giving fragments that differ only in H their own sizes, in place of one, moved some onsets by over 200 K, in several functionals alike. Growth counts as the film's where it's near its composition, the precursor doesn't go on depositing with its residues, and no one foreign solid stays favoured, with over one atom a nm² of its foreign elements on the face, through all the doses (in unlimited growth, the precursor's) of the last cycle, or of most of the last ones where they swing. One usually is after some dose, so a real film may be impure. Growth doesn't count as self-limited where a longer dose of the precursor, or of a co-reactant with Al or Zn, was found to raise the deposit steeply, to several layers. All four functionals put every checked deposition from a halide, a carbonyl or RuO4 too far uphill, by about half of its enthalpy's mean size, so a lack of growth, or etching, may be false even where they agree. This model missed our pass mark against published processes (70% of each outcome right, and temperatures within 50 K, better than guessing their median and 75% in order). So did an earlier version, whose cases guided its changes. It ran at its own doses, on flat faces, and is fitted to no case, but wasn't built blind to any. Growth counted, self-limited or not, at any temperature that the paper tried, unless one foreign solid stayed favoured. The figures are rev-vdW-DF2's. Its new cases are too few for a pass. Of 6 processes that grew the metal, it grew it in 3, but all of those are just old cases with one more dose. In 6 that grew an oxide or a nitride, it grew no metal, but nothing else either. For 7 precursors, its temperatures of decomposition were a mean 219 K from the published ones (42% of the absolute temperature; +162 K with its sign), or 120 K (23%; +40 K) if their carbon can become graphite, against 85 K for guessing their median. Many of the published ones are only upper bounds, and one is disputed. On the old cases, which are no test of the changes, it grew the metal in 19 of the 24 that did (RPBE in 4, and rev-vdW-DF2 in 2 if every adsorbate crowds every other), and wrongly in 3 of the 11 that didn't. It was off by 78 K (16%; +58 K) in 18 lowest reported temperatures of growth, against 47 K for guessing, and by 267 K (50%; +255 K) in 8 of decomposition, or 126 K (24%; +37 K) with graphite, against 86 K. Temperatures outside 50 to 650 °C count as those ends, and without graphite 9 of the 15 precursors didn't decompose below 650 °C. Most of the processes that grew the metal burn the ligands of Ru, Rh or Ir, and none confirms the model's growth from a chloride, or of a silicide or an aluminide. The model also missed our pass mark on published processes for Co, Cu, Ni, Pt, W and four nitrides, with no silicide or aluminide among them. They were listed beforehand, but the model was then changed after runs on closely related cycles, and a few weren't calculated. In rev-vdW-DF2 it grew the metal in 13 of 15 that did (7 if every adsorbate crowds every other, and 4 in RPBE), though two of those were only a Cu precursor's own decomposition. The count stayed at 13 until more of nitrogen's steps were added, which made it 14, but that came after these results had been seen, so the gain is no test. It grew the metal in just 2 of 12 more that had been set aside as poorer tests. It grew a conducting nitride in 2 of 10 that did, and only from 450 °C. Of 28 that gave an oxide, another nitride or nothing, it wrongly grew the conductor in 11 (4 with that crowding), and nothing in 14. With O₂ or O₃ as the only co-reactant, all 12 processes of Co, Cu, Ni and W really gave oxides, but it gave the metal in 7. It was off by a mean 122 K (23% of the absolute temperature; +89 K with its sign) in 11 lowest reported temperatures of growth, most of all on the nitrides, against 79 K for guessing their median. In 11 temperatures of decomposition, many only bounds and none on Cu or Ni, it was off by 264 K (51%; +264 K), or 135 K (26%; +84 K) with graphite, against 66 K. Those figures count as 650 °C the 2 that didn't grow below that, and the 7 that didn't decompose (1 with graphite)."], "members": [{"member": "(CH3)2NNH2", "note": "With no Hubbard U, rev-vdW-DF2 forms NiO from its elements with a static energy of -1.50 eV, 40% less in size than r²SCAN+rVV10's -2.51, so it may miss an oxide. The precursor's carbon has no sink in the model's main runs, so any that stays shuts the face, and limits the growth by assumption. A lack of deposition by the precursor alone, or a window's upper end, is therefore no sign that it's stable. In the other limit, if its carbon can also become graphite with no barrier, which may be too easy, the precursor alone first goes on depositing at 75 °C in rev-vdW-DF2. Only bare C atoms and chains become graphite, so any other fragments can jam the face, and delay that by over 100 K. Near or below the simulated amounts of N*, DFT's layers rebuild the face or react, so their saturation is unsure, and a real face may go on reacting.", "rev-vdW-DF2": 0.0, "r²SCAN+rVV10": 0.0, "optB88-vdW": 0.0, "RPBE": 0.0}, {"member": "(CH3)3CNH2", "note": "With no Hubbard U, rev-vdW-DF2 forms NiO from its elements with a static energy of -1.50 eV, 40% less in size than r²SCAN+rVV10's -2.51, so it may miss an oxide. The precursor's carbon has no sink in the model's main runs, so any that stays shuts the face, and limits the growth by assumption. A lack of deposition by the precursor alone, or a window's upper end, is therefore no sign that it's stable. In the other limit, if its carbon can also become graphite with no barrier, which may be too easy, the precursor alone first goes on depositing at 75 °C in rev-vdW-DF2. Only bare C atoms and chains become graphite, so any other fragments can jam the face, and delay that by over 100 K.", "rev-vdW-DF2": 0.0, "r²SCAN+rVV10": 0.0, "optB88-vdW": 0.0, "RPBE": 0.0}, {"member": "CH3CH(CH3)OH", "note": "With no Hubbard U, rev-vdW-DF2 forms NiO from its elements with a static energy of -1.50 eV, 40% less in size than r²SCAN+rVV10's -2.51, so it may miss an oxide. The precursor's carbon has no sink in the model's main runs, so any that stays shuts the face, and limits the growth by assumption. A lack of deposition by the precursor alone, or a window's upper end, is therefore no sign that it's stable. In the other limit, if its carbon can also become graphite with no barrier, which may be too easy, the precursor alone first goes on depositing at 75 °C in rev-vdW-DF2. Only bare C atoms and chains become graphite, so any other fragments can jam the face, and delay that by over 100 K.", "rev-vdW-DF2": 0.0, "r²SCAN+rVV10": 0.0, "optB88-vdW": 0.0, "RPBE": 0.0}, {"member": "CH3CH2I and then H2", "note": "With no Hubbard U, rev-vdW-DF2 forms NiO from its elements with a static energy of -1.50 eV, 40% less in size than r²SCAN+rVV10's -2.51, so it may miss an oxide. The precursor's carbon has no sink in the model's main runs, so any that stays shuts the face, and limits the growth by assumption. A lack of deposition by the precursor alone, or a window's upper end, is therefore no sign that it's stable. In the other limit, if its carbon can also become graphite with no barrier, which may be too easy, the precursor alone first goes on depositing at 75 °C in rev-vdW-DF2. Only bare C atoms and chains become graphite, so any other fragments can jam the face, and delay that by over 100 K.", "rev-vdW-DF2": 0.0, "r²SCAN+rVV10": 0.0, "optB88-vdW": 0.0, "RPBE": 0.0}, {"member": "CH3CH2OH", "note": "With no Hubbard U, rev-vdW-DF2 forms NiO from its elements with a static energy of -1.50 eV, 40% less in size than r²SCAN+rVV10's -2.51, so it may miss an oxide. The precursor's carbon has no sink in the model's main runs, so any that stays shuts the face, and limits the growth by assumption. A lack of deposition by the precursor alone, or a window's upper end, is therefore no sign that it's stable. In the other limit, if its carbon can also become graphite with no barrier, which may be too easy, the precursor alone first goes on depositing at 75 °C in rev-vdW-DF2. Only bare C atoms and chains become graphite, so any other fragments can jam the face, and delay that by over 100 K.", "rev-vdW-DF2": 0.0, "r²SCAN+rVV10": 0.0, "optB88-vdW": 0.0, "RPBE": 0.0}, {"member": "CH3OH", "note": "With no Hubbard U, rev-vdW-DF2 forms NiO from its elements with a static energy of -1.50 eV, 40% less in size than r²SCAN+rVV10's -2.51, so it may miss an oxide. The precursor's carbon has no sink in the model's main runs, so any that stays shuts the face, and limits the growth by assumption. A lack of deposition by the precursor alone, or a window's upper end, is therefore no sign that it's stable. In the other limit, if its carbon can also become graphite with no barrier, which may be too easy, the precursor alone first goes on depositing at 75 °C in rev-vdW-DF2. Only bare C atoms and chains become graphite, so any other fragments can jam the face, and delay that by over 100 K.", "rev-vdW-DF2": 0.0, "r²SCAN+rVV10": 0.0, "optB88-vdW": 0.0, "RPBE": 0.0}, {"member": "H2", "note": "With no Hubbard U, rev-vdW-DF2 forms NiO from its elements with a static energy of -1.50 eV, 40% less in size than r²SCAN+rVV10's -2.51, so it may miss an oxide. The precursor's carbon has no sink in the model's main runs, so any that stays shuts the face, and limits the growth by assumption. A lack of deposition by the precursor alone, or a window's upper end, is therefore no sign that it's stable. In the other limit, if its carbon can also become graphite with no barrier, which may be too easy, the precursor alone first goes on depositing at 75 °C in rev-vdW-DF2. Only bare C atoms and chains become graphite, so any other fragments can jam the face, and delay that by over 100 K.", "rev-vdW-DF2": 0.0, "r²SCAN+rVV10": 0.0, "optB88-vdW": 0.0, "RPBE": 0.0}, {"member": "H2O", "note": "With no Hubbard U, rev-vdW-DF2 forms NiO from its elements with a static energy of -1.50 eV, 40% less in size than r²SCAN+rVV10's -2.51, so it may miss an oxide. The precursor's carbon has no sink in the model's main runs, so any that stays shuts the face, and limits the growth by assumption. A lack of deposition by the precursor alone, or a window's upper end, is therefore no sign that it's stable. In the other limit, if its carbon can also become graphite with no barrier, which may be too easy, the precursor alone first goes on depositing at 75 °C in rev-vdW-DF2. Only bare C atoms and chains become graphite, so any other fragments can jam the face, and delay that by over 100 K.", "rev-vdW-DF2": 0.0, "r²SCAN+rVV10": 0.0, "optB88-vdW": 0.0, "RPBE": 0.0}, {"member": "H2O2", "note": "With no Hubbard U, rev-vdW-DF2 forms NiO from its elements with a static energy of -1.50 eV, 40% less in size than r²SCAN+rVV10's -2.51, so it may miss an oxide. The precursor's carbon has no sink in the model's main runs, so any that stays shuts the face, and limits the growth by assumption. A lack of deposition by the precursor alone, or a window's upper end, is therefore no sign that it's stable. In the other limit, if its carbon can also become graphite with no barrier, which may be too easy, the precursor alone first goes on depositing at 75 °C in rev-vdW-DF2. Only bare C atoms and chains become graphite, so any other fragments can jam the face, and delay that by over 100 K.", "rev-vdW-DF2": 0.0, "r²SCAN+rVV10": 0.0, "optB88-vdW": 0.0, "RPBE": 0.0}, {"member": "HCHO", "note": "With no Hubbard U, rev-vdW-DF2 forms NiO from its elements with a static energy of -1.50 eV, 40% less in size than r²SCAN+rVV10's -2.51, so it may miss an oxide. The precursor's carbon has no sink in the model's main runs, so any that stays shuts the face, and limits the growth by assumption. A lack of deposition by the precursor alone, or a window's upper end, is therefore no sign that it's stable. In the other limit, if its carbon can also become graphite with no barrier, which may be too easy, the precursor alone first goes on depositing at 75 °C in rev-vdW-DF2. Only bare C atoms and chains become graphite, so any other fragments can jam the face, and delay that by over 100 K.", "rev-vdW-DF2": 0.0, "r²SCAN+rVV10": 0.0, "optB88-vdW": 0.0, "RPBE": 0.0}, {"member": "HCOOH", "note": "With no Hubbard U, rev-vdW-DF2 forms NiO from its elements with a static energy of -1.50 eV, 40% less in size than r²SCAN+rVV10's -2.51, so it may miss an oxide. The precursor's carbon has no sink in the model's main runs, so any that stays shuts the face, and limits the growth by assumption. A lack of deposition by the precursor alone, or a window's upper end, is therefore no sign that it's stable. In the other limit, if its carbon can also become graphite with no barrier, which may be too easy, the precursor alone first goes on depositing at 75 °C in rev-vdW-DF2. Only bare C atoms and chains become graphite, so any other fragments can jam the face, and delay that by over 100 K.", "rev-vdW-DF2": 0.0, "r²SCAN+rVV10": 0.0, "optB88-vdW": 0.0, "RPBE": 0.0}, {"member": "HI and then H2", "note": "With shared crowding, 25 K. With no Hubbard U, rev-vdW-DF2 forms NiO from its elements with a static energy of -1.50 eV, 40% less in size than r²SCAN+rVV10's -2.51, so it may miss an oxide. The precursor's carbon has no sink in the model's main runs, so any that stays shuts the face, and limits the growth by assumption. A lack of deposition by the precursor alone, or a window's upper end, is therefore no sign that it's stable. In the other limit, if its carbon can also become graphite with no barrier, which may be too easy, the precursor alone first goes on depositing at 75 °C in rev-vdW-DF2. Only bare C atoms and chains become graphite, so any other fragments can jam the face, and delay that by over 100 K.", "rev-vdW-DF2": 0.0, "r²SCAN+rVV10": 0.0, "optB88-vdW": 0.0, "RPBE": 0.0}, {"member": "N2H4", "note": "With no Hubbard U, rev-vdW-DF2 forms NiO from its elements with a static energy of -1.50 eV, 40% less in size than r²SCAN+rVV10's -2.51, so it may miss an oxide. The precursor's carbon has no sink in the model's main runs, so any that stays shuts the face, and limits the growth by assumption. A lack of deposition by the precursor alone, or a window's upper end, is therefore no sign that it's stable. In the other limit, if its carbon can also become graphite with no barrier, which may be too easy, the precursor alone first goes on depositing at 75 °C in rev-vdW-DF2. Only bare C atoms and chains become graphite, so any other fragments can jam the face, and delay that by over 100 K. Near or below the simulated amounts of N*, DFT's layers rebuild the face or react, so their saturation is unsure, and a real face may go on reacting.", "rev-vdW-DF2": 0.0, "r²SCAN+rVV10": 0.0, "optB88-vdW": 0.0, "RPBE": 0.0}, {"member": "N2O", "note": "With no Hubbard U, rev-vdW-DF2 forms NiO from its elements with a static energy of -1.50 eV, 40% less in size than r²SCAN+rVV10's -2.51, so it may miss an oxide. The precursor's carbon has no sink in the model's main runs, so any that stays shuts the face, and limits the growth by assumption. A lack of deposition by the precursor alone, or a window's upper end, is therefore no sign that it's stable. In the other limit, if its carbon can also become graphite with no barrier, which may be too easy, the precursor alone first goes on depositing at 75 °C in rev-vdW-DF2. Only bare C atoms and chains become graphite, so any other fragments can jam the face, and delay that by over 100 K.", "rev-vdW-DF2": 0.0, "r²SCAN+rVV10": 0.0, "optB88-vdW": 0.0, "RPBE": 0.0}, {"member": "NH3", "note": "With no Hubbard U, rev-vdW-DF2 forms NiO from its elements with a static energy of -1.50 eV, 40% less in size than r²SCAN+rVV10's -2.51, so it may miss an oxide. The precursor's carbon has no sink in the model's main runs, so any that stays shuts the face, and limits the growth by assumption. A lack of deposition by the precursor alone, or a window's upper end, is therefore no sign that it's stable. In the other limit, if its carbon can also become graphite with no barrier, which may be too easy, the precursor alone first goes on depositing at 75 °C in rev-vdW-DF2. Only bare C atoms and chains become graphite, so any other fragments can jam the face, and delay that by over 100 K. Near or below the simulated amounts of N*, DFT's layers rebuild the face or react, so their saturation is unsure, and a real face may go on reacting.", "rev-vdW-DF2": 0.0, "r²SCAN+rVV10": 0.0, "optB88-vdW": 0.0, "RPBE": 0.0}, {"member": "NH3 and then H2", "note": "With no Hubbard U, rev-vdW-DF2 forms NiO from its elements with a static energy of -1.50 eV, 40% less in size than r²SCAN+rVV10's -2.51, so it may miss an oxide. The precursor's carbon has no sink in the model's main runs, so any that stays shuts the face, and limits the growth by assumption. A lack of deposition by the precursor alone, or a window's upper end, is therefore no sign that it's stable. In the other limit, if its carbon can also become graphite with no barrier, which may be too easy, the precursor alone first goes on depositing at 75 °C in rev-vdW-DF2. Only bare C atoms and chains become graphite, so any other fragments can jam the face, and delay that by over 100 K.", "rev-vdW-DF2": 0.0, "r²SCAN+rVV10": 0.0, "optB88-vdW": 0.0, "RPBE": 0.0}, {"member": "O2", "note": "With shared crowding, 0 K. At 75 °C rev-vdW-DF2 favours solid NiO after O2, by 0.54 eV an atom. The model keeps such atoms on top, for another dose to remove, so a real film may be less pure, or that solid. With O2 or O3 alone, all 12 checked published processes of Co, Cu, Ni and W gave oxides, which can't grow in these cycles, so the growth of metallic Ni is probably false. With no Hubbard U, rev-vdW-DF2 forms NiO from its elements with a static energy of -1.50 eV, 40% less in size than r²SCAN+rVV10's -2.51, so it may miss an oxide. The precursor's carbon has no sink in the model's main runs, so any that stays shuts the face, and limits the growth by assumption. A lack of deposition by the precursor alone, or a window's upper end, is therefore no sign that it's stable. In the other limit, if its carbon can also become graphite with no barrier, which may be too easy, the precursor alone first goes on depositing at 75 °C in rev-vdW-DF2. Only bare C atoms and chains become graphite, so any other fragments can jam the face, and delay that by over 100 K. NiO leaves as fast as its vapour pressure in the model allows at 550 to 650 °C in RPBE. That rate is an upper bound, and the pressure can be several powers of ten off, so any etching, onset or end of growth there is unsure. Near or below the simulated amounts of O*, DFT's layers rebuild the face or react, so their saturation is unsure, and a real face may go on reacting.", "RPBE": 0.0}, {"member": "O2 and then CH3OH", "note": "With shared crowding, 0 K. At 75 °C rev-vdW-DF2 favours solid C after Ni(CO)4, by 0.66 eV an atom; and NiO after O2, by 0.54 eV an atom; and C after CH3OH, by 0.03 eV an atom. The model keeps such atoms on top, for another dose to remove, so a real film may be less pure, or that solid. With no Hubbard U, rev-vdW-DF2 forms NiO from its elements with a static energy of -1.50 eV, 40% less in size than r²SCAN+rVV10's -2.51, so it may miss an oxide. The precursor's carbon has no sink in the model's main runs, so any that stays shuts the face, and limits the growth by assumption. A lack of deposition by the precursor alone, or a window's upper end, is therefore no sign that it's stable. In the other limit, if its carbon can also become graphite with no barrier, which may be too easy, the precursor alone first goes on depositing at 75 °C in rev-vdW-DF2. Only bare C atoms and chains become graphite, so any other fragments can jam the face, and delay that by over 100 K. NiO leaves as fast as its vapour pressure in the model allows at 550 to 650 °C in RPBE. That rate is an upper bound, and the pressure can be several powers of ten off, so any etching, onset or end of growth there is unsure. Near or below the simulated amounts of O*, DFT's layers rebuild the face or react, so their saturation is unsure, and a real face may go on reacting.", "r²SCAN+rVV10": 0.0, "RPBE": 0.0}, {"member": "O2 and then H2", "note": "With shared crowding, 0 K. At 75 °C rev-vdW-DF2 favours solid NiO after O2, by 0.54 eV an atom. The model keeps such atoms on top, for another dose to remove, so a real film may be less pure, or that solid. With no Hubbard U, rev-vdW-DF2 forms NiO from its elements with a static energy of -1.50 eV, 40% less in size than r²SCAN+rVV10's -2.51, so it may miss an oxide. The precursor's carbon has no sink in the model's main runs, so any that stays shuts the face, and limits the growth by assumption. A lack of deposition by the precursor alone, or a window's upper end, is therefore no sign that it's stable. In the other limit, if its carbon can also become graphite with no barrier, which may be too easy, the precursor alone first goes on depositing at 75 °C in rev-vdW-DF2. Only bare C atoms and chains become graphite, so any other fragments can jam the face, and delay that by over 100 K. NiO leaves as fast as its vapour pressure in the model allows at 550 to 650 °C in RPBE. That rate is an upper bound, and the pressure can be several powers of ten off, so any etching, onset or end of growth there is unsure. Near or below the simulated amounts of O*, DFT's layers rebuild the face or react, so their saturation is unsure, and a real face may go on reacting.", "r²SCAN+rVV10": 0.0, "RPBE": 0.0}, {"member": "O2 and then NH3", "note": "With shared crowding, 0 K. At 75 °C rev-vdW-DF2 favours solid NiO after O2, by 0.54 eV an atom; and NiO after NH3, by 0.37 eV an atom. The model keeps such atoms on top, for another dose to remove, so a real film may be less pure, or that solid. With no Hubbard U, rev-vdW-DF2 forms NiO from its elements with a static energy of -1.50 eV, 40% less in size than r²SCAN+rVV10's -2.51, so it may miss an oxide. The precursor's carbon has no sink in the model's main runs, so any that stays shuts the face, and limits the growth by assumption. A lack of deposition by the precursor alone, or a window's upper end, is therefore no sign that it's stable. In the other limit, if its carbon can also become graphite with no barrier, which may be too easy, the precursor alone first goes on depositing at 75 °C in rev-vdW-DF2. Only bare C atoms and chains become graphite, so any other fragments can jam the face, and delay that by over 100 K. NiO leaves as fast as its vapour pressure in the model allows at 550 to 650 °C in RPBE. That rate is an upper bound, and the pressure can be several powers of ten off, so any etching, onset or end of growth there is unsure. Near or below the simulated amounts of O*, DFT's layers rebuild the face or react, so their saturation is unsure, and a real face may go on reacting.", "RPBE": 0.0}, {"member": "O3", "note": "With shared crowding, 0 K. At 75 °C rev-vdW-DF2 favours solid NiO after O3, by 0.57 eV an atom. The model keeps such atoms on top, for another dose to remove, so a real film may be less pure, or that solid. With O2 or O3 alone, all 12 checked published processes of Co, Cu, Ni and W gave oxides, which can't grow in these cycles, so the growth of metallic Ni is probably false. With no Hubbard U, rev-vdW-DF2 forms NiO from its elements with a static energy of -1.50 eV, 40% less in size than r²SCAN+rVV10's -2.51, so it may miss an oxide. The precursor's carbon has no sink in the model's main runs, so any that stays shuts the face, and limits the growth by assumption. A lack of deposition by the precursor alone, or a window's upper end, is therefore no sign that it's stable. In the other limit, if its carbon can also become graphite with no barrier, which may be too easy, the precursor alone first goes on depositing at 75 °C in rev-vdW-DF2. Only bare C atoms and chains become graphite, so any other fragments can jam the face, and delay that by over 100 K. NiO leaves as fast as its vapour pressure in the model allows at 550 to 650 °C in RPBE. That rate is an upper bound, and the pressure can be several powers of ten off, so any etching, onset or end of growth there is unsure. Near or below the simulated amounts of O*, DFT's layers rebuild the face or react, so their saturation is unsure, and a real face may go on reacting.", "RPBE": 0.0}, {"member": "O3 and then H2", "note": "With shared crowding, 0 K. At 75 °C rev-vdW-DF2 favours solid NiO after O3, by 0.57 eV an atom. The model keeps such atoms on top, for another dose to remove, so a real film may be less pure, or that solid. With no Hubbard U, rev-vdW-DF2 forms NiO from its elements with a static energy of -1.50 eV, 40% less in size than r²SCAN+rVV10's -2.51, so it may miss an oxide. The precursor's carbon has no sink in the model's main runs, so any that stays shuts the face, and limits the growth by assumption. A lack of deposition by the precursor alone, or a window's upper end, is therefore no sign that it's stable. In the other limit, if its carbon can also become graphite with no barrier, which may be too easy, the precursor alone first goes on depositing at 75 °C in rev-vdW-DF2. Only bare C atoms and chains become graphite, so any other fragments can jam the face, and delay that by over 100 K. NiO leaves as fast as its vapour pressure in the model allows at 550 to 650 °C in RPBE. That rate is an upper bound, and the pressure can be several powers of ten off, so any etching, onset or end of growth there is unsure. Near or below the simulated amounts of O*, DFT's layers rebuild the face or react, so their saturation is unsure, and a real face may go on reacting.", "r²SCAN+rVV10": 0.0, "RPBE": 0.0}, {"member": "chd", "note": "With no Hubbard U, rev-vdW-DF2 forms NiO from its elements with a static energy of -1.50 eV, 40% less in size than r²SCAN+rVV10's -2.51, so it may miss an oxide. The precursor's carbon has no sink in the model's main runs, so any that stays shuts the face, and limits the growth by assumption. A lack of deposition by the precursor alone, or a window's upper end, is therefore no sign that it's stable. In the other limit, if its carbon can also become graphite with no barrier, which may be too easy, the precursor alone first goes on depositing at 75 °C in rev-vdW-DF2. Only bare C atoms and chains become graphite, so any other fragments can jam the face, and delay that by over 100 K.", "rev-vdW-DF2": 0.0, "r²SCAN+rVV10": 0.0, "optB88-vdW": 0.0, "RPBE": 0.0}]}]}